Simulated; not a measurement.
{"formula": "Sc12Pt6In", "space_group": "Im-3", "property": "plasma frequency and Fermi velocity", "method": {"name": "r²SCAN", "program": "The DFT code and BoltzTraP2 26.3.1", "known_error": "In our tests on 28 metals, its plasma frequencies missed the measured ones by 13% in the median and were mostly too high, most of all in the magnets Fe and FeSn, at 1.7 and 2.6 times the measured."}, "notes": ["BoltzTraP2 interpolated the bands from 213 irreducible k-points. The sums over the Fermi surface are at 300 K, without spin–orbit coupling. The plasma frequency is Drude's, unscreened. All electrons are taken to have one mean free path λ, which isn't calculated. Correlations that make electrons heavier are left out.", "These are the figures of the magnetic order that is given, and can change much with that order."], "caution": "The crystal's structure or ground state is in some doubt; see the notes after the results.", "structure": {"cell": {"a": 9.312}, "sites": [["Sc", "24g", 0, 0.1802, 0.2935], ["Pt", "12e", 0.1452, 0, 0.5], ["In", "2a", 0, 0, 0]], "relaxed_in": "r²SCAN", "starting_structure": "a guess, made by putting other elements into a known structure and scaling its cell"}, "values": {"plasma_frequency_eV": 1.4, "rms_fermi_velocity_1e5_m_per_s": 1.47, "resistivity_times_mean_free_path_1e-16_ohm_m2": 46.5, "spin_polarisation_of_current_percent": -15}, "ground_state": {"method": "r²SCAN", "program": "dft", "energy_above_hull_meV_per_atom": 139, "magnetic_order": "ferromagnetic", "kind_of_order_is_decided_in_this_method": false}, "notes_on_the_results": {"notes": ["The mean plasma frequency is 0.91 eV for the majority spin and 1.07 eV for the minority spin, which add in squares. In these sums the two spins have 0.21 and 0.53 states per eV and atom, with root-mean-square velocities of 1.81 and 1.32 × 10⁵ m/s. With one relaxation time, the current's spin polarisation is 15%, in favour of the minority spin.", "The remaining notes are on the crystal's structure and ground state.", "The magnetic order is undecided, since the lowest states are too close to rank with confidence. DFT often gives a metal weak moments that the real one lacks, so this one's may not be real."]}, "run_times": {"this_property": ["r²SCAN single point with band energies, 7 runs (19 atoms, 6×6×6 k-mesh, spin-polarised): from 21 s (bands at 18 k-points) to 2.5 min (bands at 320 k-points) on 16 vCPUs, summing to 9.9 min.", "BoltzTraP2, band interpolation and Boltzmann transport, 4 runs (19 atoms): from 3 s (17 bands, 18 irreducible k-points) to 5 s (21 bands, 213 irreducible k-points) on 4 vCPUs (AMD EPYC), summing to 16 s.", "Together these used 2.7 vCPU-hours."]}}